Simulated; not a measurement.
{"formula": "Mo3MnB3", "space_group": "Cmcm", "property": "plasma frequency and Fermi velocity", "method": {"name": "r²SCAN", "program": "The DFT code and BoltzTraP2 26.3.1", "known_error": "In our tests on 28 metals, its plasma frequencies missed the measured ones by 13% in the median and were mostly too high, most of all in the magnets Fe and FeSn, at 1.7 and 2.6 times the measured."}, "notes": ["BoltzTraP2 interpolated the bands from 12294 irreducible k-points. The sums over the Fermi surface are at 300 K, without spin–orbit coupling. The plasma frequency is Drude's, unscreened. All electrons are taken to have one mean free path λ, which isn't calculated. Correlations that make electrons heavier are left out.", "These are the figures of the magnetic order that is given, and can change much with that order.", "The remaining notes are on the crystal's structure and ground state.", "A non-collinear magnetic order, of which none was calculated, may be lower.", "r²SCAN can give a metal moments that are too large, or that the real one lacks, and can choose the wrong order."], "caution": "The crystal's structure or ground state is in some doubt; see the notes after the results.", "structure": {"cell": {"a": 3.152, "b": 8.504, "c": 10.929}, "sites": [["Mo", "4c", 0, 0.0058, 0.25], ["Mo", "8f", 0, 0.2942, 0.1088], ["Mn", "4a", 0, 0, 0], ["B", "4c", 0, 0.7129, 0.25], ["B", "8f", 0, 0.4059, 0.6077]], "relaxed_in": "r²SCAN", "starting_structure": "a guess, made by putting other elements into another crystal's structure, and relaxing or resizing it with learned potentials"}, "values": {"plasma_frequency_eV": 3.59, "rms_fermi_velocity_1e5_m_per_s": 3.54, "resistivity_times_mean_free_path_1e-16_ohm_m2": 14.7, "lowest_plasma_frequency_eV": 3.43, "highest_plasma_frequency_eV": 3.79, "resistivity_times_mean_free_path_along_best_axis_1e-16_ohm_m2": 12.9, "resistivity_times_mean_free_path_along_worst_axis_1e-16_ohm_m2": 16.8, "spin_polarisation_of_current_percent": -28}, "ground_state": {"method": "r²SCAN", "program": "dft", "energy_above_hull_meV_per_atom": 53, "magnetic_order": "ferromagnetic", "kind_of_order_is_decided_in_this_method": false}, "notes_on_the_results": {"notes": ["The plasma frequency is 3.79 eV along c, 3.53 along a and 3.43 along b, with a root mean square of 3.59.", "The resistivity times λ is 12.9 × 10⁻¹⁶ Ω m² along c, 15.0 along a and 16.8 along b, with a harmonic mean of 14.7.", "The mean plasma frequency is 2.15 eV for the majority spin and 2.87 eV for the minority spin, which add in squares. In these sums the two spins have 0.19 and 0.22 states per eV and atom, with root-mean-square velocities of 3.10 and 3.89 × 10⁵ m/s. With one relaxation time, the current's spin polarisation is 28%, in favour of the minority spin.", "The remaining notes are on the crystal's structure and ground state.", "The magnetic order is undecided, since the lowest states are too close to rank with confidence."]}, "run_times": {"this_property": ["r²SCAN single point with band energies, 41 runs (14 atoms, 648 k-points, spin-polarised): from 23 s (bands at 586 k-points) to 49 s (bands at 585 k-points) on 16 vCPUs, summing to 24 min.", "BoltzTraP2, band interpolation and Boltzmann transport, 4 runs (14 atoms, 19 bands): from 6 s (96 irreducible k-points) to 29 s (1,748 irreducible k-points) on 4 vCPUs (AMD EPYC), summing to 51 s.", "BoltzTraP2, band interpolation and Boltzmann transport, 2 runs (14 atoms, 19 bands): 69 s (4,363 irreducible k-points) and 10 min (12,294 irreducible k-points) on 32 vCPUs.", "Together these used 12 vCPU-hours."]}}